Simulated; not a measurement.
{"film": "amorphous In–Zn oxide (In:Zn = 1:2)", "defect": "a doubly ionised oxygen vacancy", "series": "Oxygen vacancies in whole cells of amorphous In–Ga–Zn oxides, from film to film", "method": "Plane-wave PAW DFT in our DFT code, at the one k-point (¼, ¼, ¼) and at the film's own fixed lattice. r²SCAN found the structures, with the middle of a smooth cutoff at 330 eV in the searches and then at 540 eV. HSE06, DD-PBE0 and HISS are single points at those structures, at 510 eV. DD-PBE0 has 1/ε∞ = 0.249 of exact exchange, by the film's calculated ε∞, and HISS is a double range-separated hybrid. An even number of electrons was relaxed without spin, and then tested for a lower magnetic state in r²SCAN, but not in the hybrids. \"HSE06, relaxed\" has each structure converged again in HSE06. The search alone was at the k-point (½, ½, ½). A site is named by the metals about its O in the perfect film. A vacancy's site is the O's place that is left over when all O are matched to those by the least movement. The vacancy was relaxed at every O, and again with each near O halfway into it. Further starts came from a learned potential, which relaxed nine hard shakes at every O, and annealed the 16 lowest sites for 16 ps at up to 900 K. The neutral vacancy was relaxed at every O and about the lowest ionised forms, with metals drawn together, but had no anneal of its own, which may raise the level. A neutral form counts only if it keeps its electrons, though one that gives them to the conduction band may lie lower. A minimum or a hop wasn't kept if its atoms that move over 0.5 Å (16 or more, for a neutral form) form a chain across the cell, and so join their own images. A glass can relax for good when it's disturbed. So at low or limiting minima the defect was undone and the film relaxed, and any gain of over 0.05 eV was added back there, and at each minimum that is nearer to that film than to the first. That test can miss a gain, so a low site may still owe some of its depth to one. It can also find a gain that a form hadn't taken, which puts that form too high. A vacancy's O was put back in its own place and in other holes, 24 of them for the lowest sites. Hops between those minima were then tried in rounds, the likeliest to carry the flow first, by nudged elastic bands, and each saddle was converged and relaxed down both sides. It gets the lesser of their gains, and lies no lower than either. A converged elastic band also joins its own ends, at its top, and a low one that failed to was run longer, with twice the images. A band can step over a narrow saddle or a gain, or pass through a minimum or a hop that spans the cell, and so may join its ends too low. A minimum's chain across the cell was counted from the first film. But once the search had ended, up to two refused minima of charge +2 were tested further, if they lay over 0.05 eV under the lowest and had no chain as counted from a film that had relaxed for good. Each was kept if it stayed that low after more tests for a gain, and also after allowing for its change against plain vacancies in a cell four times as large. A gain that those tests found was also added back at any kept minimum that is nearer to its film than to every earlier one. The long-range barrier is the top of the lowest way that was found from a site to its own periodic image, over the cell's lowest site, without the zero-point energy. The diffusivity D is that of one defect in equilibrium on the whole periodic network, as the mean of three axes. The search aims at the lowest way in any direction, so D is often that of one channel, which repeats from cell to cell. Rates are from harmonic transition-state theory with quantum modes and no thermal expansion, times Skodje and Truhlar's tunnelling factor for a parabolic barrier. A prefactor is one saddle's rate divided by exp(−barrier/kT), so it includes the zero-point energy, which the barrier leaves out. Every method's rate has r²SCAN's prefactor, in which any other mode within 15 cm⁻¹ of zero counts as 15. The modes are the whole cell's, at the search's settings. A site's share of the time includes its vibrations' free energy, and a rate from the lowest site counts only for that site's share. Only the sites and saddles that matter most were converged at 540 eV, and have their own hybrids and modes. The rest keep the search's energies, moved as those moved on average, though a hybrid can reorder them by a few tenths of an eV. A linear fit of ours, of the hybrids' energies to interatomic distances, then picked any further minima of charge +2 that a hybrid might put under the lowest, and up to three of those were converged too. One was passed over if it lay in another relaxed film, or if its own or a neighbour's undoing showed a gain in r²SCAN, or by that fit one of over half its depth in a hybrid. No value is the fit's. It also picked saddles to converge, where their assumed heights made a hybrid's way across seem too low or too high. A step's free energy is never taken as lower than that of either end. Where unconverged minima more than halved D in that way, the weightiest were converged too. A missed hop would make D too low, and a missed deeper site too high. A real film also has rarer and deeper sites than one cell, and other defects that trap, so fewer defects should move more slowly there. A formation energy has the Fermi level at the same method's conduction edge, with the atoms at rest, counts O from ½O₂ and H from ½H₂, and has Kumagai and Oba's correction for a charge's images, as the mean over the cell's converged structures at that charge. The level is the Fermi level at which the lowest forms that were found at the two charges tie, wherever they lie in the cell. It's counted from that edge, so one in the gap is negative. D is the vacancy's, as the net flow of O that it carries, and not a tracer's. D at the edge is for the Fermi level at the conduction edge, if the ionised vacancy freely becomes the cell's lowest neutral one, which is assumed not to move. That one's hops would raise it, and a lower neutral form would lower it. It leaves out the charge +1, and the change in vibrations between those two. In, Ga and Zn count as bonded to O within 2.65, 2.35 and 2.5 Å, and to H within 2.45, 2.2 and 2.25. A bond to O is broken or made if it passes that by 0.15 Å on both sides.", "film's_making": "The film is modelled by 7 cubic, periodic and stoichiometric cells of 156 atoms, with no surface and no hydrogen of their own. A learned potential cooled each from a melt, at 10 K/ps from 1,900 to 700 K, at no pressure. 1 more of this film's cells was dropped for beginning to crystallise. r²SCAN relaxed the cells to zero pressure, though a cube keeps a shear stress of about 1 GPa, and aged them: it put a vacancy (neutral, and +2) or a proton at each O, or a hydride beside each metal atom, relaxed, undid that and relaxed again, and kept any form that was over 0.04 eV lower with no O–O or metal–metal bond. A wider search can still find lower ones. A sputtered or ALD film isn't made so, and its structure may differ.", "known_errors": "An ionised vacancy's change fills much of so small a cell, so one cell's figures are rough. In six cells of different compositions, r²SCAN's search went on with more starts at every O, about 65% more hops and a longer anneal at 1,000 K. That found a lower way across in three, by 0.10 to 0.32 eV, and moved the barrier by 0.13 eV (root mean square; 9%) and D at 300 °C by 0.9 of a decade. In 12 cells the lowest site and the two weightiest saddles were converged again in a cell eight times as large, in r²SCAN at the lower cutoff and with no new search. The heights of 19 saddles moved by 0.27 eV (root mean square; 19% of the mean barrier), and by up to 0.8, while 5 didn't converge. None of those cells was of lowered density. A minimum that is nearer to several relaxed films than to the first takes the greatest of their gains, which may be too much. At the search's own sites every method takes r²SCAN's gain, which the lowest has in about a third of the cells. Some of a site's depth in a hybrid may be a gain of the film's that r²SCAN lacks. The remaining tests were of single hops in such films. At the full cutoff and with opposite finite differences, 12 hops' r²SCAN prefactors moved by 0.08 of a decade (root mean square; 20%), but the harmonic approximation itself wasn't tested. At the same structures, 31 r²SCAN barriers differed in VASP by 0.05 eV (root mean square; 6%). Against the RPA at the same structures, 36 barriers of defects with H were on average 12% lower in r²SCAN, and 7 to 8% in HSE06 and DD-PBE0, while HISS's scattered by 12%. For 24 of bare vacancies, the root mean square difference was 5% in HSE06 and DD-PBE0, 10% in r²SCAN and 14% in HISS.", "lab_check": "We found no measured barrier or rate that is known to be this defect's, so these values are unchecked. Models of films' anneals and transistors' drift that were built on like calculations have missed their tests against measurements.", "cell": {"name": "cell 3", "atoms": "In24 Zn48 O84", "side_Å": 12.44, "film's_density_g/cm³": 6.17, "defects_per_cm³": "5e+20"}, "search": "621 relaxations and 629 tried hops gave 471 minima and 284 saddles that were kept. Of those, 7 sites and 6 tops were converged at 540 eV and kept, which in r²SCAN at 300 °C have 89% of the defect's time and 83% of the resistance. The main ones are given.", "lowest_sites": [{"site": "O 153 (In2Zn2)", "film's_change": {"furthest_move": "O by 1.39 Å", "move_over_0.5_Å": "10 O, 10 Zn and 2 In", "bonds_broken": "3 In–O and 12 Zn–O", "bonds_made": "3 In–O and 11 Zn–O"}, "over_the_lowest_eV": {"r²SCAN": 0.0, "HSE06": 0.0, "DD-PBE0": 0.0, "HISS": 0.0, "HSE06, relaxed": 0.0}, "share_of_the_defect's_time_in_r²SCAN": {"100 °C": "1%", "400 °C": "1%"}}, {"site": "O 124 (InZn3)", "film's_change": {"furthest_move": "O by 1.39 Å", "move_over_0.5_Å": "6 O, 7 Zn and 1 In", "bonds_broken": "5 In–O and 7 Zn–O", "bonds_made": "2 In–O and 9 Zn–O"}, "over_the_lowest_eV": {"r²SCAN": 0.0, "HSE06": 0.07, "DD-PBE0": 0.08, "HISS": 0.31, "HSE06, relaxed": 0.07}, "share_of_the_defect's_time_in_r²SCAN": {"100 °C": "53%", "400 °C": "34%"}}, {"site": "O 124 (InZn3)", "film's_change": {"furthest_move": "Zn by 1.25 Å", "move_over_0.5_Å": "6 Zn, 6 O and 1 In", "bonds_broken": "4 In–O and 6 Zn–O", "bonds_made": "2 In–O and 8 Zn–O"}, "over_the_lowest_eV": {"r²SCAN": 0.03, "HSE06": 0.09, "DD-PBE0": 0.1, "HISS": 0.28, "HSE06, relaxed": 0.08}, "share_of_the_defect's_time_in_r²SCAN": {"100 °C": "35%", "400 °C": "33%"}}], "lowest_way_across_in_r²SCAN": {"steps": 10, "sites": "O 132 (InZn3), O 153 (In2Zn2), O 79 (In3Zn), O 120 (InZn3), O 119 (In2Zn2), O 132 (InZn3)"}, "limiting_steps": [{"step": "O moves into the vacancy", "top": "a saddle", "sites": ["In2Zn2", "InZn3"], "O_moves_Å": 1.74, "film's_change": {"furthest_move": "O by 1.74 Å", "move_over_0.5_Å": "3 O and 1 In", "bonds_broken": "2 In–O and 3 Zn–O", "bonds_made": "1 In–O and 1 Zn–O"}, "moving_O's_metals": "Zn at 1.81 Å (3 O), In at 2.02 Å (5 O)", "atoms_within_3.5_Å_of_the_moving_O_xyz": "O 0.00 0.00 0.00; Zn -0.94 1.21 -0.97; In -0.43 -1.71 0.99; Zn 2.36 -0.02 1.04; Zn -0.68 1.43 2.29; O 1.29 1.09 2.23; O 1.76 -1.91 1.07; O 0.39 2.55 -1.51; O 2.98 0.40 -0.78; O -2.61 -1.46 0.91; O -0.92 -3.14 -0.64; O -2.82 1.48 -1.00; Zn 2.30 2.20 -1.06; In 2.25 -0.59 -2.46; Zn -3.35 0.42 0.64", "imaginary_wavenumber_cm⁻¹": 123, "over_the_lowest_site_eV": {"r²SCAN": 1.28, "HSE06": 1.36, "DD-PBE0": 1.37, "HISS": 1.51, "HSE06, relaxed": 1.32}, "prefactor_from_r²SCAN's_lowest_site_THz": {"100 °C": 49.0, "200 °C": 46.0, "300 °C": 45.0, "400 °C": 44.0}, "share_of_the_network's_resistance_in_r²SCAN": {"100 °C": "78%", "400 °C": "43%"}, "sets_the_barrier_in": ["r²SCAN", "HSE06", "DD-PBE0", "HISS", "HSE06, relaxed"]}, {"step": "O moves into the vacancy", "top": "a saddle", "sites": ["InZn3", "In2Zn2"], "O_moves_Å": 1.94, "film's_change": {"furthest_move": "O by 1.94 Å", "move_over_0.5_Å": "1 O", "bonds_broken": "1 In–O and 1 Zn–O", "bonds_made": "1 In–O and 2 Zn–O"}, "moving_O's_metals": "Zn at 1.88 Å (4 O), In at 2.07 Å (5 O), Zn at 2.24 Å (4 O)", "atoms_within_3.5_Å_of_the_moving_O_xyz": "O 0.00 0.00 0.00; Zn 0.24 1.61 -0.94; In 0.31 -1.21 1.65; Zn -1.78 0.95 0.97; Zn 0.19 -1.91 -1.61; Zn -2.05 -1.63 -0.12; O -0.20 -2.68 0.13; O -1.99 -0.89 1.68; O -1.71 2.09 -0.62; O -2.56 -0.47 -1.87; O 2.46 -1.27 1.64; O 1.62 1.41 -2.49; O 1.50 -1.20 -2.79", "imaginary_wavenumber_cm⁻¹": 89, "over_the_lowest_site_eV": {"r²SCAN": 1.42, "HSE06": 1.49, "DD-PBE0": 1.49, "HISS": 1.73, "HSE06, relaxed": 1.5}, "prefactor_from_r²SCAN's_lowest_site_THz": {"100 °C": 260.0, "200 °C": 210.0, "300 °C": 200.0, "400 °C": 180.0}, "share_of_the_network's_resistance_in_r²SCAN": {"100 °C": "6%", "400 °C": "14%"}}, {"step": "the film rearranges about the defect", "top": "a saddle", "sites": ["In2Zn2", "InZn3"], "O_moves_Å": 1.16, "film's_change": {"furthest_move": "O by 1.16 Å", "move_over_0.5_Å": "5 O, 1 Zn and 1 In", "bonds_broken": "3 In–O and 2 Zn–O", "bonds_made": "2 In–O and 4 Zn–O"}, "moving_O's_metals": "Zn at 1.95 Å (4 O), Zn at 1.98 Å (4 O), In at 2.18 Å (5 O)", "atoms_within_3.5_Å_of_the_moving_O_xyz": "O 0.00 0.00 0.00; Zn 0.51 -1.44 -1.21; Zn -1.76 0.89 -0.18; In 1.03 -0.16 1.92; In 0.40 1.53 -2.39; O 2.41 1.21 1.02; O 0.90 -0.43 -2.87; Zn 3.03 -0.25 -0.17; O -1.64 1.55 -2.12; O -2.86 -0.06 1.19; O 0.43 -2.83 1.24; O -0.16 1.23 3.03; Zn -2.40 -1.86 1.27; O 2.52 -1.97 -1.08; O -0.58 -3.03 -1.57", "imaginary_wavenumber_cm⁻¹": 57, "over_the_lowest_site_eV": {"r²SCAN": 1.44, "HSE06": 1.58, "DD-PBE0": 1.58, "HISS": 1.79, "HSE06, relaxed": 1.58}, "prefactor_from_r²SCAN's_lowest_site_THz": {"100 °C": 1400.0, "200 °C": 1200.0, "300 °C": 1100.0, "400 °C": 1100.0}, "share_of_the_network's_resistance_in_r²SCAN": {"100 °C": "7%", "400 °C": "8%"}}], "long-range_barrier_eV": {"r²SCAN": 1.28, "HSE06": 1.36, "DD-PBE0": 1.37, "HISS": 1.51, "HSE06, relaxed": 1.32}, "its_range_across_methods": {"eV": 0.23, "percent_of_their_mean": 17}, "that_barrier_plus_the_lowest_site's_formation_energy_eV": {"r²SCAN": 2.6, "HSE06": 2.72, "DD-PBE0": 3.33, "HISS": 3.72, "HSE06, relaxed": 2.71}, "plainly_relaxed_vacancies_over_the_lowest_site_in_r²SCAN_eV": {"least": 0.23, "median": 1.56}, "level_(+2/0)_between_the_lowest_forms,_from_the_conduction_edge_eV": {"r²SCAN": 0.54, "HSE06": 0.3, "DD-PBE0": 0.0, "HISS": -0.11, "HSE06, relaxed": 0.29}, "diffusivity": {"100 °C": {"log10_of_D_in_cm²/s": {"r²SCAN": -19.4, "HSE06": -19.7, "DD-PBE0": -19.7, "HISS": -20.7, "HSE06, relaxed": -19.2}, "range_in_decades": 1.4, "log10_of_D_at_the_edge": {"r²SCAN": -19.4, "HSE06": -19.7, "DD-PBE0": -19.7, "HISS": -23.6, "HSE06, relaxed": -19.2}}, "200 °C": {"log10_of_D_in_cm²/s": {"r²SCAN": -15.7, "HSE06": -15.9, "DD-PBE0": -15.9, "HISS": -16.4, "HSE06, relaxed": -15.6}, "range_in_decades": 0.8, "log10_of_D_at_the_edge": {"r²SCAN": -15.7, "HSE06": -15.9, "DD-PBE0": -15.9, "HISS": -18.6, "HSE06, relaxed": -15.6}}, "300 °C": {"log10_of_D_in_cm²/s": {"r²SCAN": -13.2, "HISS": -13.7, "HSE06, relaxed": -13.2}, "range_in_decades": 0.5, "log10_of_D_at_the_edge": {"r²SCAN": -13.2, "HSE06, relaxed": -13.2}}, "400 °C": {"log10_of_D_in_cm²/s": {"r²SCAN": -11.5, "HSE06": -11.7, "DD-PBE0": -11.7, "HISS": -11.8, "HSE06, relaxed": -11.5}, "range_in_decades": 0.3, "log10_of_D_at_the_edge": {"r²SCAN": -11.5, "HSE06": -11.7, "DD-PBE0": -11.7, "HISS": -13.1, "HSE06, relaxed": -11.5}}}, "Arrhenius_fit_of_D": {"activation_energy_eV": {"r²SCAN": 1.32, "HSE06": 1.33, "DD-PBE0": 1.33, "HISS": 1.47, "HSE06, relaxed": 1.28}, "log10_of_D0_in_cm²/s": {"r²SCAN": -1.7, "HSE06": -1.7, "DD-PBE0": -1.7, "HISS": -0.8, "HSE06, relaxed": -2.0}}, "notes": ["The defect was undone at 37 minima of charge +2, and gains of up to 0.51 eV were added back at 7 of all 471."], "run_times": ["rough r²SCAN relaxations of a search, in our DFT code, 137 runs (156 atoms): 45 to 1,061 s each on 4 vCPUs (AMD EPYC, Intel Xeon).", "rough r²SCAN searches for saddles, from guesses or nudged elastic bands, with their descents, in our DFT code, 359 runs (155 atoms): 71 to 3,880 s each on 4 vCPUs (AMD EPYC, Intel Xeon).", "r²SCAN relaxation and single point, in our DFT code, 7 runs (155 atoms): 164 to 316 s each on 8 vCPUs (AMD EPYC, Intel Xeon).", "single points in HSE06, DD-PBE0, HISS, with the search for lower states, in our DFT code, 13 runs (155 atoms): 36 to 64 s each on one H100.", "HSE06 relaxation and single point, in our DFT code, 7 runs (155 atoms): 20 to 35 s each on one H100.", "the whole cell's rough r²SCAN force constants, by finite differences, in our DFT code, 13 runs (155 atoms): 104 to 153 s each on one H100.", "r²SCAN saddle search and single point, in our DFT code, 6 runs (155 atoms): 160 to 291 s each on 8 vCPUs (AMD EPYC, Intel Xeon).", "HSE06 saddle search and single point, in our DFT code, 6 runs (155 atoms): 24 to 47 s each on one H100.", "the molecule O₂ in each method, in our DFT code (2 atoms): 65 s on one H200."]}